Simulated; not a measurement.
{"series": "Thermal ALD from IrCl(CO)3 and Si2H6", "what_changes": "the film or its face", "about": "These values are gathered from the members' own records, and the series may have further members that aren't given here. A pair of members is compared in the methods that have both. The methods disagree on it if two put it in opposite orders, each by more than any stated margin, and it's otherwise too close to tell if one is within that margin. Signs are counted likewise. A percentage is null where the mean size is within the margin. Agreement between methods doesn't show that they're right.", "quantities": [{"quantity": "the lowest temperature at which the film grows, limited or not, in K", "methods_and_checks": ["Our own mean-field simulations of thermal ALD on one face of the film, every 25 °C from 50 to 650 °C, with rate constants from plane-wave DFT: rev-vdW-DF2's structures and vibrations, and each functional's single points. Doses are 10 Pa of the precursor for 2 s and 100 Pa of each co-reactant for 10 s. optB88-vdW is close kin to rev-vdW-DF2, and RPBE has no dispersion, which can give a molecule a false barrier to landing. The model has only the film's own surface and buries free carbon only where a quantity says so, so it can miss the decomposition that ends a real window. It assumes that by-products never return, so that an uphill cycle can run, that a dose of Si or B limits itself, and that just one layer of a compound film can react in a cycle, and mixes freely. It also assumes that H and a co-reactant's own species don't crowd the precursor's, though in DFT's layers they do. Many windows rest on that, so a note gives rev-vdW-DF2's value with shared crowding where it differs. Each cycle has its own list of steps, whose choice can change a carbon-bearing precursor's growth hundreds of times, and decide whether there is any. A full layer can jam, since a step's products need their whole size in it, which can give a false lack of growth. Growth can be very sensitive to those sizes: making one residue 7% smaller cut one cycle's a hundredfold, and giving fragments that differ only in H their own sizes, in place of one, moved some onsets by over 200 K, in several functionals alike. Growth counts as the film's where it's near its composition, the precursor doesn't go on depositing with its residues, and no one foreign solid stays favoured, with over one atom a nm² of its foreign elements on the face, through all the doses (in unlimited growth, the precursor's) of the last cycle, or of most of the last ones where they swing. One usually is after some dose, so a real film may be impure. Growth doesn't count as self-limited where a longer dose of the precursor, or of a co-reactant with Al or Zn, was found to raise the deposit steeply, to several layers. All four functionals put every checked deposition from a halide, a carbonyl or RuO4 too far uphill, by about half of its enthalpy's mean size, so a lack of growth, or etching, may be false even where they agree. This model missed our pass mark against published processes (70% of each outcome right, and temperatures within 50 K, better than guessing their median and 75% in order). So did an earlier version, whose cases guided its changes. It ran at its own doses, on flat faces, and is fitted to no case, but wasn't built blind to any. Growth counted, self-limited or not, at any temperature that the paper tried, unless one foreign solid stayed favoured. The figures are rev-vdW-DF2's. Its new cases are too few for a pass. Of 6 processes that grew the metal, it grew it in 3, but all of those are just old cases with one more dose. In 6 that grew an oxide or a nitride, it grew no metal, but nothing else either. For 7 precursors, its temperatures of decomposition were a mean 219 K from the published ones (42% of the absolute temperature; +162 K with its sign), or 120 K (23%; +40 K) if their carbon can become graphite, against 85 K for guessing their median. Many of the published ones are only upper bounds, and one is disputed. On the old cases, which are no test of the changes, it grew the metal in 19 of the 24 that did (RPBE in 4, and rev-vdW-DF2 in 2 if every adsorbate crowds every other), and wrongly in 3 of the 11 that didn't. It was off by 78 K (16%; +58 K) in 18 lowest reported temperatures of growth, against 47 K for guessing, and by 267 K (50%; +255 K) in 8 of decomposition, or 126 K (24%; +37 K) with graphite, against 86 K. Temperatures outside 50 to 650 °C count as those ends, and without graphite 9 of the 15 precursors didn't decompose below 650 °C. Most of the processes that grew the metal burn the ligands of Ru, Rh or Ir, and none confirms the model's growth from a chloride, or of a silicide or an aluminide. The model also missed our pass mark on published processes for Co, Cu, Ni, Pt, W and four nitrides, with no silicide or aluminide among them. They were listed beforehand, but the model was then changed after runs on closely related cycles, and a few weren't calculated. In rev-vdW-DF2 it grew the metal in 13 of 15 that did (7 if every adsorbate crowds every other, and 4 in RPBE), though two of those were only a Cu precursor's own decomposition. The count stayed at 13 until more of nitrogen's steps were added, which made it 14, but that came after these results had been seen, so the gain is no test. It grew the metal in just 2 of 12 more that had been set aside as poorer tests. It grew a conducting nitride in 2 of 10 that did, and only from 450 °C. Of 28 that gave an oxide, another nitride or nothing, it wrongly grew the conductor in 11 (4 with that crowding), and nothing in 14. With O₂ or O₃ as the only co-reactant, all 12 processes of Co, Cu, Ni and W really gave oxides, but it gave the metal in 7. It was off by a mean 122 K (23% of the absolute temperature; +89 K with its sign) in 11 lowest reported temperatures of growth, most of all on the nitrides, against 79 K for guessing their median. In 11 temperatures of decomposition, many only bounds and none on Cu or Ni, it was off by 264 K (51%; +264 K), or 135 K (26%; +84 K) with graphite, against 66 K. Those figures count as 650 °C the 2 that didn't grow below that, and the 7 that didn't decompose (1 with graphite)."], "members": [{"member": "Ir(111)", "note": "With shared crowding, none. The cycles already deposit from 348 K in rev-vdW-DF2 (solid Ir3Si4), 373 K in r²SCAN+rVV10 (solid Ir3Si4), 348 K in optB88-vdW (solid Ir4Si5) and 348 K in RPBE (solid Ir4Si5), and only the favouring of that solid keeps this from counting. How much of it would form wasn't calculated. The precursor's carbon has no sink in the model's main runs, so any that stays shuts the face, and limits the growth by assumption. A lack of deposition by the precursor alone, or a window's upper end, is therefore no sign that it's stable. In the other limit, if its carbon can also become graphite with no barrier, which may be too easy, the precursor alone first goes on depositing at 200 °C in rev-vdW-DF2. Only bare C atoms and chains become graphite, so any other fragments can jam the face, and delay that by over 100 K. IrCl3 (which is assumed to be as volatile as IrI3) leaves as fast as its vapour pressure in the model allows at 525 to 600 °C in rev-vdW-DF2; 575 to 650 °C in r²SCAN+rVV10; 550 to 650 °C in optB88-vdW. That rate is an upper bound, and the pressure can be several powers of ten off, so any etching, onset or end of growth there is unsure. At 175 to 225 °C in rev-vdW-DF2; 200 to 275 °C in r²SCAN+rVV10; 150 to 225 °C in optB88-vdW growth counts as unlimited only because it's over 30 atoms a nm². It may be saturated, since one layer of Si or B can reduce about 70. ", "rev-vdW-DF2": 448.0, "r²SCAN+rVV10": 498.0, "optB88-vdW": 448.0, "RPBE": 548.0}, {"member": "IrSi(011)", "note": "None up to 923 K in rev-vdW-DF2, r²SCAN+rVV10 and optB88-vdW. Any metal from the precursor by itself grows at this compound face's rates, though it would soon cover the face, so such growth may be false. At 250 °C in optB88-vdW the deposit rises in step with the precursor's dose, though the precursor alone deposits almost nothing. That run has only the shared steps, and may crowd the precursor's own O, N or Si differently, so either result may be false. The precursor's carbon has no sink in the model's main runs, so any that stays shuts the face, and limits the growth by assumption. A lack of deposition by the precursor alone, or a window's upper end, is therefore no sign that it's stable. In the other limit, if its carbon can also become graphite with no barrier, which may be too easy, the precursor alone first goes on depositing at 325 °C in rev-vdW-DF2. Only bare C atoms and chains become graphite, so any other fragments can jam the face, and delay that by over 100 K. Growth counts as self-limited at 325 °C in rev-vdW-DF2, but may not be saturated, since at up to 100 K less the deposit rises steeply with a longer dose. At 200 to 225 °C in RPBE the cycles don't settle, but swing, and their mean is given. Such swings need the model's uniform layer, and may not be real. In rev-vdW-DF2 at 325 to 400 °C a dose converts or removes nearly all of the main solid in the one layer within reach, so with a deeper reach it might go on.", "RPBE": 423.0}]}, {"quantity": "the lowest temperature at which the precursor by itself goes on depositing its metal, or a carbide, nitride, oxide or phosphide of it, in K", "methods_and_checks": ["Our own mean-field simulations of thermal ALD on one face of the film, every 25 °C from 50 to 650 °C, with rate constants from plane-wave DFT: rev-vdW-DF2's structures and vibrations, and each functional's single points. Doses are 10 Pa of the precursor for 2 s and 100 Pa of each co-reactant for 10 s. optB88-vdW is close kin to rev-vdW-DF2, and RPBE has no dispersion, which can give a molecule a false barrier to landing. The model has only the film's own surface and buries free carbon only where a quantity says so, so it can miss the decomposition that ends a real window. It assumes that by-products never return, so that an uphill cycle can run, that a dose of Si or B limits itself, and that just one layer of a compound film can react in a cycle, and mixes freely. It also assumes that H and a co-reactant's own species don't crowd the precursor's, though in DFT's layers they do. Many windows rest on that, so a note gives rev-vdW-DF2's value with shared crowding where it differs. Each cycle has its own list of steps, whose choice can change a carbon-bearing precursor's growth hundreds of times, and decide whether there is any. A full layer can jam, since a step's products need their whole size in it, which can give a false lack of growth. Growth can be very sensitive to those sizes: making one residue 7% smaller cut one cycle's a hundredfold, and giving fragments that differ only in H their own sizes, in place of one, moved some onsets by over 200 K, in several functionals alike. Growth counts as the film's where it's near its composition, the precursor doesn't go on depositing with its residues, and no one foreign solid stays favoured, with over one atom a nm² of its foreign elements on the face, through all the doses (in unlimited growth, the precursor's) of the last cycle, or of most of the last ones where they swing. One usually is after some dose, so a real film may be impure. Growth doesn't count as self-limited where a longer dose of the precursor, or of a co-reactant with Al or Zn, was found to raise the deposit steeply, to several layers. All four functionals put every checked deposition from a halide, a carbonyl or RuO4 too far uphill, by about half of its enthalpy's mean size, so a lack of growth, or etching, may be false even where they agree. This model missed our pass mark against published processes (70% of each outcome right, and temperatures within 50 K, better than guessing their median and 75% in order). So did an earlier version, whose cases guided its changes. It ran at its own doses, on flat faces, and is fitted to no case, but wasn't built blind to any. Growth counted, self-limited or not, at any temperature that the paper tried, unless one foreign solid stayed favoured. The figures are rev-vdW-DF2's. Its new cases are too few for a pass. Of 6 processes that grew the metal, it grew it in 3, but all of those are just old cases with one more dose. In 6 that grew an oxide or a nitride, it grew no metal, but nothing else either. For 7 precursors, its temperatures of decomposition were a mean 219 K from the published ones (42% of the absolute temperature; +162 K with its sign), or 120 K (23%; +40 K) if their carbon can become graphite, against 85 K for guessing their median. Many of the published ones are only upper bounds, and one is disputed. On the old cases, which are no test of the changes, it grew the metal in 19 of the 24 that did (RPBE in 4, and rev-vdW-DF2 in 2 if every adsorbate crowds every other), and wrongly in 3 of the 11 that didn't. It was off by 78 K (16%; +58 K) in 18 lowest reported temperatures of growth, against 47 K for guessing, and by 267 K (50%; +255 K) in 8 of decomposition, or 126 K (24%; +37 K) with graphite, against 86 K. Temperatures outside 50 to 650 °C count as those ends, and without graphite 9 of the 15 precursors didn't decompose below 650 °C. Most of the processes that grew the metal burn the ligands of Ru, Rh or Ir, and none confirms the model's growth from a chloride, or of a silicide or an aluminide. The model also missed our pass mark on published processes for Co, Cu, Ni, Pt, W and four nitrides, with no silicide or aluminide among them. They were listed beforehand, but the model was then changed after runs on closely related cycles, and a few weren't calculated. In rev-vdW-DF2 it grew the metal in 13 of 15 that did (7 if every adsorbate crowds every other, and 4 in RPBE), though two of those were only a Cu precursor's own decomposition. The count stayed at 13 until more of nitrogen's steps were added, which made it 14, but that came after these results had been seen, so the gain is no test. It grew the metal in just 2 of 12 more that had been set aside as poorer tests. It grew a conducting nitride in 2 of 10 that did, and only from 450 °C. Of 28 that gave an oxide, another nitride or nothing, it wrongly grew the conductor in 11 (4 with that crowding), and nothing in 14. With O₂ or O₃ as the only co-reactant, all 12 processes of Co, Cu, Ni and W really gave oxides, but it gave the metal in 7. It was off by a mean 122 K (23% of the absolute temperature; +89 K with its sign) in 11 lowest reported temperatures of growth, most of all on the nitrides, against 79 K for guessing their median. In 11 temperatures of decomposition, many only bounds and none on Cu or Ni, it was off by 264 K (51%; +264 K), or 135 K (26%; +84 K) with graphite, against 66 K. Those figures count as 650 °C the 2 that didn't grow below that, and the 7 that didn't decompose (1 with graphite)."], "members": [{"member": "Ir(111)", "note": "The precursor's carbon has no sink in the model's main runs, so any that stays shuts the face, and limits the growth by assumption. A lack of deposition by the precursor alone, or a window's upper end, is therefore no sign that it's stable. In the other limit, if its carbon can also become graphite with no barrier, which may be too easy, the precursor alone first goes on depositing at 200 °C in rev-vdW-DF2. Only bare C atoms and chains become graphite, so any other fragments can jam the face, and delay that by over 100 K. IrCl3 (which is assumed to be as volatile as IrI3) leaves as fast as its vapour pressure in the model allows at 525 to 600 °C in rev-vdW-DF2; 575 to 650 °C in r²SCAN+rVV10; 550 to 650 °C in optB88-vdW. That rate is an upper bound, and the pressure can be several powers of ten off, so any etching, onset or end of growth there is unsure.", "rev-vdW-DF2": 473.0, "r²SCAN+rVV10": 523.0, "optB88-vdW": 498.0, "RPBE": 498.0}, {"member": "IrSi(011)", "note": "Any metal from the precursor by itself grows at this compound face's rates, though it would soon cover the face, so such growth may be false. At 250 °C in optB88-vdW the deposit rises in step with the precursor's dose, though the precursor alone deposits almost nothing. That run has only the shared steps, and may crowd the precursor's own O, N or Si differently, so either result may be false. The precursor's carbon has no sink in the model's main runs, so any that stays shuts the face, and limits the growth by assumption. A lack of deposition by the precursor alone, or a window's upper end, is therefore no sign that it's stable. In the other limit, if its carbon can also become graphite with no barrier, which may be too easy, the precursor alone first goes on depositing at 325 °C in rev-vdW-DF2. Only bare C atoms and chains become graphite, so any other fragments can jam the face, and delay that by over 100 K. ", "rev-vdW-DF2": 598.0, "r²SCAN+rVV10": 623.0, "optB88-vdW": 623.0, "RPBE": 673.0}], "agreement": {"margin": 25.0, "all methods but RPBE": {"on_each_member's_sign": {"agree": 2, "disagree": 0}, "on_each_pair's_order": {"agree": 1, "disagree": 0}}, "all methods": {"on_each_member's_sign": {"agree": 2, "disagree": 0}, "on_each_pair's_order": {"agree": 1, "disagree": 0}}, "r²SCAN+rVV10 against rev-vdW-DF2": {"on_each_member's_sign": {"agree": 2, "disagree": 0}, "on_each_pair's_order": {"agree": 1, "disagree": 0}, "mean_difference": 37.5, "mean_absolute_difference_as_percent_of_the_mean_size": 7.0, "mean_absolute_difference_in_changes_between_members_as_percent_of_their_mean_size": 20.0}, "optB88-vdW against rev-vdW-DF2": {"on_each_member's_sign": {"agree": 2, "disagree": 0}, "on_each_pair's_order": {"agree": 1, "disagree": 0}, "mean_difference": 25.0, "mean_absolute_difference_as_percent_of_the_mean_size": 4.7, "mean_absolute_difference_in_changes_between_members_as_percent_of_their_mean_size": 0.0}, "RPBE against rev-vdW-DF2": {"on_each_member's_sign": {"agree": 2, "disagree": 0}, "on_each_pair's_order": {"agree": 1, "disagree": 0}, "mean_difference": 50.0, "mean_absolute_difference_as_percent_of_the_mean_size": 9.3, "mean_absolute_difference_in_changes_between_members_as_percent_of_their_mean_size": 40.0}}}, {"quantity": "the lowest temperature at which the precursor by itself goes on depositing if its carbon can also become graphite with no barrier, in K", "methods_and_checks": ["Our own mean-field simulations of thermal ALD on one face of the film, every 25 °C from 50 to 650 °C, with rate constants from plane-wave DFT: rev-vdW-DF2's structures and vibrations, and each functional's single points. Doses are 10 Pa of the precursor for 2 s and 100 Pa of each co-reactant for 10 s. optB88-vdW is close kin to rev-vdW-DF2, and RPBE has no dispersion, which can give a molecule a false barrier to landing. The model has only the film's own surface and buries free carbon only where a quantity says so, so it can miss the decomposition that ends a real window. It assumes that by-products never return, so that an uphill cycle can run, that a dose of Si or B limits itself, and that just one layer of a compound film can react in a cycle, and mixes freely. It also assumes that H and a co-reactant's own species don't crowd the precursor's, though in DFT's layers they do. Many windows rest on that, so a note gives rev-vdW-DF2's value with shared crowding where it differs. Each cycle has its own list of steps, whose choice can change a carbon-bearing precursor's growth hundreds of times, and decide whether there is any. A full layer can jam, since a step's products need their whole size in it, which can give a false lack of growth. Growth can be very sensitive to those sizes: making one residue 7% smaller cut one cycle's a hundredfold, and giving fragments that differ only in H their own sizes, in place of one, moved some onsets by over 200 K, in several functionals alike. Growth counts as the film's where it's near its composition, the precursor doesn't go on depositing with its residues, and no one foreign solid stays favoured, with over one atom a nm² of its foreign elements on the face, through all the doses (in unlimited growth, the precursor's) of the last cycle, or of most of the last ones where they swing. One usually is after some dose, so a real film may be impure. Growth doesn't count as self-limited where a longer dose of the precursor, or of a co-reactant with Al or Zn, was found to raise the deposit steeply, to several layers. All four functionals put every checked deposition from a halide, a carbonyl or RuO4 too far uphill, by about half of its enthalpy's mean size, so a lack of growth, or etching, may be false even where they agree. This model missed our pass mark against published processes (70% of each outcome right, and temperatures within 50 K, better than guessing their median and 75% in order). So did an earlier version, whose cases guided its changes. It ran at its own doses, on flat faces, and is fitted to no case, but wasn't built blind to any. Growth counted, self-limited or not, at any temperature that the paper tried, unless one foreign solid stayed favoured. The figures are rev-vdW-DF2's. Its new cases are too few for a pass. Of 6 processes that grew the metal, it grew it in 3, but all of those are just old cases with one more dose. In 6 that grew an oxide or a nitride, it grew no metal, but nothing else either. For 7 precursors, its temperatures of decomposition were a mean 219 K from the published ones (42% of the absolute temperature; +162 K with its sign), or 120 K (23%; +40 K) if their carbon can become graphite, against 85 K for guessing their median. Many of the published ones are only upper bounds, and one is disputed. On the old cases, which are no test of the changes, it grew the metal in 19 of the 24 that did (RPBE in 4, and rev-vdW-DF2 in 2 if every adsorbate crowds every other), and wrongly in 3 of the 11 that didn't. It was off by 78 K (16%; +58 K) in 18 lowest reported temperatures of growth, against 47 K for guessing, and by 267 K (50%; +255 K) in 8 of decomposition, or 126 K (24%; +37 K) with graphite, against 86 K. Temperatures outside 50 to 650 °C count as those ends, and without graphite 9 of the 15 precursors didn't decompose below 650 °C. Most of the processes that grew the metal burn the ligands of Ru, Rh or Ir, and none confirms the model's growth from a chloride, or of a silicide or an aluminide. The model also missed our pass mark on published processes for Co, Cu, Ni, Pt, W and four nitrides, with no silicide or aluminide among them. They were listed beforehand, but the model was then changed after runs on closely related cycles, and a few weren't calculated. In rev-vdW-DF2 it grew the metal in 13 of 15 that did (7 if every adsorbate crowds every other, and 4 in RPBE), though two of those were only a Cu precursor's own decomposition. The count stayed at 13 until more of nitrogen's steps were added, which made it 14, but that came after these results had been seen, so the gain is no test. It grew the metal in just 2 of 12 more that had been set aside as poorer tests. It grew a conducting nitride in 2 of 10 that did, and only from 450 °C. Of 28 that gave an oxide, another nitride or nothing, it wrongly grew the conductor in 11 (4 with that crowding), and nothing in 14. With O₂ or O₃ as the only co-reactant, all 12 processes of Co, Cu, Ni and W really gave oxides, but it gave the metal in 7. It was off by a mean 122 K (23% of the absolute temperature; +89 K with its sign) in 11 lowest reported temperatures of growth, most of all on the nitrides, against 79 K for guessing their median. In 11 temperatures of decomposition, many only bounds and none on Cu or Ni, it was off by 264 K (51%; +264 K), or 135 K (26%; +84 K) with graphite, against 66 K. Those figures count as 650 °C the 2 that didn't grow below that, and the 7 that didn't decompose (1 with graphite)."], "members": [{"member": "Ir(111)", "note": "The precursor's carbon has no sink in the model's main runs, so any that stays shuts the face, and limits the growth by assumption. A lack of deposition by the precursor alone, or a window's upper end, is therefore no sign that it's stable. In the other limit, if its carbon can also become graphite with no barrier, which may be too easy, the precursor alone first goes on depositing at 200 °C in rev-vdW-DF2. Only bare C atoms and chains become graphite, so any other fragments can jam the face, and delay that by over 100 K. IrCl3 (which is assumed to be as volatile as IrI3) leaves as fast as its vapour pressure in the model allows at 525 to 600 °C in rev-vdW-DF2; 575 to 650 °C in r²SCAN+rVV10; 550 to 650 °C in optB88-vdW. That rate is an upper bound, and the pressure can be several powers of ten off, so any etching, onset or end of growth there is unsure.", "rev-vdW-DF2": 473.0, "r²SCAN+rVV10": 523.0, "optB88-vdW": 498.0, "RPBE": 498.0}, {"member": "IrSi(011)", "note": "Any metal from the precursor by itself grows at this compound face's rates, though it would soon cover the face, so such growth may be false. At 250 °C in optB88-vdW the deposit rises in step with the precursor's dose, though the precursor alone deposits almost nothing. That run has only the shared steps, and may crowd the precursor's own O, N or Si differently, so either result may be false. The precursor's carbon has no sink in the model's main runs, so any that stays shuts the face, and limits the growth by assumption. A lack of deposition by the precursor alone, or a window's upper end, is therefore no sign that it's stable. In the other limit, if its carbon can also become graphite with no barrier, which may be too easy, the precursor alone first goes on depositing at 325 °C in rev-vdW-DF2. Only bare C atoms and chains become graphite, so any other fragments can jam the face, and delay that by over 100 K. ", "rev-vdW-DF2": 598.0, "r²SCAN+rVV10": 623.0, "optB88-vdW": 623.0, "RPBE": 673.0}], "agreement": {"margin": 25.0, "all methods but RPBE": {"on_each_member's_sign": {"agree": 2, "disagree": 0}, "on_each_pair's_order": {"agree": 1, "disagree": 0}}, "all methods": {"on_each_member's_sign": {"agree": 2, "disagree": 0}, "on_each_pair's_order": {"agree": 1, "disagree": 0}}, "r²SCAN+rVV10 against rev-vdW-DF2": {"on_each_member's_sign": {"agree": 2, "disagree": 0}, "on_each_pair's_order": {"agree": 1, "disagree": 0}, "mean_difference": 37.5, "mean_absolute_difference_as_percent_of_the_mean_size": 7.0, "mean_absolute_difference_in_changes_between_members_as_percent_of_their_mean_size": 20.0}, "optB88-vdW against rev-vdW-DF2": {"on_each_member's_sign": {"agree": 2, "disagree": 0}, "on_each_pair's_order": {"agree": 1, "disagree": 0}, "mean_difference": 25.0, "mean_absolute_difference_as_percent_of_the_mean_size": 4.7, "mean_absolute_difference_in_changes_between_members_as_percent_of_their_mean_size": 0.0}, "RPBE against rev-vdW-DF2": {"on_each_member's_sign": {"agree": 2, "disagree": 0}, "on_each_pair's_order": {"agree": 1, "disagree": 0}, "mean_difference": 50.0, "mean_absolute_difference_as_percent_of_the_mean_size": 9.3, "mean_absolute_difference_in_changes_between_members_as_percent_of_their_mean_size": 40.0}}}, {"quantity": "the width of the film's window of self-limited growth up to 400 °C, in K (25 for each temperature in it)", "methods_and_checks": ["Our own mean-field simulations of thermal ALD on one face of the film, every 25 °C from 50 to 650 °C, with rate constants from plane-wave DFT: rev-vdW-DF2's structures and vibrations, and each functional's single points. Doses are 10 Pa of the precursor for 2 s and 100 Pa of each co-reactant for 10 s. optB88-vdW is close kin to rev-vdW-DF2, and RPBE has no dispersion, which can give a molecule a false barrier to landing. The model has only the film's own surface and buries free carbon only where a quantity says so, so it can miss the decomposition that ends a real window. It assumes that by-products never return, so that an uphill cycle can run, that a dose of Si or B limits itself, and that just one layer of a compound film can react in a cycle, and mixes freely. It also assumes that H and a co-reactant's own species don't crowd the precursor's, though in DFT's layers they do. Many windows rest on that, so a note gives rev-vdW-DF2's value with shared crowding where it differs. Each cycle has its own list of steps, whose choice can change a carbon-bearing precursor's growth hundreds of times, and decide whether there is any. A full layer can jam, since a step's products need their whole size in it, which can give a false lack of growth. Growth can be very sensitive to those sizes: making one residue 7% smaller cut one cycle's a hundredfold, and giving fragments that differ only in H their own sizes, in place of one, moved some onsets by over 200 K, in several functionals alike. Growth counts as the film's where it's near its composition, the precursor doesn't go on depositing with its residues, and no one foreign solid stays favoured, with over one atom a nm² of its foreign elements on the face, through all the doses (in unlimited growth, the precursor's) of the last cycle, or of most of the last ones where they swing. One usually is after some dose, so a real film may be impure. Growth doesn't count as self-limited where a longer dose of the precursor, or of a co-reactant with Al or Zn, was found to raise the deposit steeply, to several layers. All four functionals put every checked deposition from a halide, a carbonyl or RuO4 too far uphill, by about half of its enthalpy's mean size, so a lack of growth, or etching, may be false even where they agree. This model missed our pass mark against published processes (70% of each outcome right, and temperatures within 50 K, better than guessing their median and 75% in order). So did an earlier version, whose cases guided its changes. It ran at its own doses, on flat faces, and is fitted to no case, but wasn't built blind to any. Growth counted, self-limited or not, at any temperature that the paper tried, unless one foreign solid stayed favoured. The figures are rev-vdW-DF2's. Its new cases are too few for a pass. Of 6 processes that grew the metal, it grew it in 3, but all of those are just old cases with one more dose. In 6 that grew an oxide or a nitride, it grew no metal, but nothing else either. For 7 precursors, its temperatures of decomposition were a mean 219 K from the published ones (42% of the absolute temperature; +162 K with its sign), or 120 K (23%; +40 K) if their carbon can become graphite, against 85 K for guessing their median. Many of the published ones are only upper bounds, and one is disputed. On the old cases, which are no test of the changes, it grew the metal in 19 of the 24 that did (RPBE in 4, and rev-vdW-DF2 in 2 if every adsorbate crowds every other), and wrongly in 3 of the 11 that didn't. It was off by 78 K (16%; +58 K) in 18 lowest reported temperatures of growth, against 47 K for guessing, and by 267 K (50%; +255 K) in 8 of decomposition, or 126 K (24%; +37 K) with graphite, against 86 K. Temperatures outside 50 to 650 °C count as those ends, and without graphite 9 of the 15 precursors didn't decompose below 650 °C. Most of the processes that grew the metal burn the ligands of Ru, Rh or Ir, and none confirms the model's growth from a chloride, or of a silicide or an aluminide. The model also missed our pass mark on published processes for Co, Cu, Ni, Pt, W and four nitrides, with no silicide or aluminide among them. They were listed beforehand, but the model was then changed after runs on closely related cycles, and a few weren't calculated. In rev-vdW-DF2 it grew the metal in 13 of 15 that did (7 if every adsorbate crowds every other, and 4 in RPBE), though two of those were only a Cu precursor's own decomposition. The count stayed at 13 until more of nitrogen's steps were added, which made it 14, but that came after these results had been seen, so the gain is no test. It grew the metal in just 2 of 12 more that had been set aside as poorer tests. It grew a conducting nitride in 2 of 10 that did, and only from 450 °C. Of 28 that gave an oxide, another nitride or nothing, it wrongly grew the conductor in 11 (4 with that crowding), and nothing in 14. With O₂ or O₃ as the only co-reactant, all 12 processes of Co, Cu, Ni and W really gave oxides, but it gave the metal in 7. It was off by a mean 122 K (23% of the absolute temperature; +89 K with its sign) in 11 lowest reported temperatures of growth, most of all on the nitrides, against 79 K for guessing their median. In 11 temperatures of decomposition, many only bounds and none on Cu or Ni, it was off by 264 K (51%; +264 K), or 135 K (26%; +84 K) with graphite, against 66 K. Those figures count as 650 °C the 2 that didn't grow below that, and the 7 that didn't decompose (1 with graphite)."], "members": [{"member": "Ir(111)", "note": "The precursor's carbon has no sink in the model's main runs, so any that stays shuts the face, and limits the growth by assumption. A lack of deposition by the precursor alone, or a window's upper end, is therefore no sign that it's stable. In the other limit, if its carbon can also become graphite with no barrier, which may be too easy, the precursor alone first goes on depositing at 200 °C in rev-vdW-DF2. Only bare C atoms and chains become graphite, so any other fragments can jam the face, and delay that by over 100 K. IrCl3 (which is assumed to be as volatile as IrI3) leaves as fast as its vapour pressure in the model allows at 525 to 600 °C in rev-vdW-DF2; 575 to 650 °C in r²SCAN+rVV10; 550 to 650 °C in optB88-vdW. That rate is an upper bound, and the pressure can be several powers of ten off, so any etching, onset or end of growth there is unsure. At 175 to 225 °C in rev-vdW-DF2; 200 to 275 °C in r²SCAN+rVV10; 150 to 225 °C in optB88-vdW growth counts as unlimited only because it's over 30 atoms a nm². It may be saturated, since one layer of Si or B can reduce about 70. ", "rev-vdW-DF2": 0.0, "r²SCAN+rVV10": 0.0, "optB88-vdW": 0.0, "RPBE": 0.0}, {"member": "IrSi(011)", "note": "Any metal from the precursor by itself grows at this compound face's rates, though it would soon cover the face, so such growth may be false. At 250 °C in optB88-vdW the deposit rises in step with the precursor's dose, though the precursor alone deposits almost nothing. That run has only the shared steps, and may crowd the precursor's own O, N or Si differently, so either result may be false. The precursor's carbon has no sink in the model's main runs, so any that stays shuts the face, and limits the growth by assumption. A lack of deposition by the precursor alone, or a window's upper end, is therefore no sign that it's stable. In the other limit, if its carbon can also become graphite with no barrier, which may be too easy, the precursor alone first goes on depositing at 325 °C in rev-vdW-DF2. Only bare C atoms and chains become graphite, so any other fragments can jam the face, and delay that by over 100 K. Growth counts as self-limited at 325 °C in rev-vdW-DF2, but may not be saturated, since at up to 100 K less the deposit rises steeply with a longer dose. At 200 to 225 °C in RPBE the cycles don't settle, but swing, and their mean is given. Such swings need the model's uniform layer, and may not be real. In rev-vdW-DF2 at 325 to 400 °C a dose converts or removes nearly all of the main solid in the one layer within reach, so with a deeper reach it might go on.", "rev-vdW-DF2": 0.0, "r²SCAN+rVV10": 0.0, "optB88-vdW": 0.0}]}]}